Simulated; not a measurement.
{"subject": "Diffusion of Si along the Σ9 (221)[1-10] symmetric tilt boundary of Rh (fcc)", "series": ["Solutes and the host's own atoms diffusing along the Σ9 (221)[1-10] symmetric tilt boundary of Rh (fcc), in which the moving element changes", "Diffusion of Si along grain boundaries of Rh (fcc), in which the boundary changes", "Diffusion of Si along the Σ9 (221)[1-10] symmetric tilt boundary of metals, in which the host changes"], "method": "Plane-wave PAW r²SCAN, at a cutoff of 450 eV, with no spin–orbit coupling, zero-point energy, tunnelling or entropy. The periodic cell has 152 sites and one defect, 9.7 Å from its images. Its size is fixed, as are the atoms at its second boundary, 12.3 Å away. The perfect crystal's cell has 108 sites, and meshes that are about as dense. A learned potential proposed the defect's forms and the hops between them, some of several atoms at once, within about 4.5 Å of the boundary. An optimiser of ours then relaxed on r²SCAN's forces the forms that might be lowest, and the forms and saddles of the lowest routes, aiming at 0.03 eV/Å, on 4 k-points and with a Gaussian smearing of 0.25 eV. Those runs had no spin. It passed by those of the host's hops that the potential, corrected by the case's DFT results, put about 0.3 eV or more under their route's top. Hops in which atoms pass from site to site in a ring round the cell were left out. Each relaxed hop was traced from end to end, in steps that move no atom by more than about 1 Å, so a short one may have no points but its ends and its top. No frequencies were calculated. Each energy is a single point on 28 k-points, with a search for lower electronic states, extrapolated from a smearing of 0.15 eV. There the program solves a few k-points and interpolates to the rest, and the search's trials take a coarser mesh. The other methods are such single points on r²SCAN's deciding structures, on 28 k-points, scaled to their own volume of Rh: PBEsol (360 eV, lengths × 0.9943) and RPBE (360 eV, lengths × 1.0142). Lengths, charges and moments are r²SCAN's. A route is a chain of hops that carries Si on without end, at least partly along the named direction, and its migration barrier is its highest point over that defect's lowest form. A guest and its vacancy or extra atom travel together, within about half the cell's width, so routes on which they part are left out. Each activation energy counts from the lowest state in its own cell, so where the boundary binds the mover it can have a higher one than the crystal and still carry more. An activation energy adds the cost of forming that defect from the lowest state of Si in the same cell, with the host's atoms taken from or given to the perfect crystal.", "known_errors": "In random cases without a gap, a second search, twice as hard and on another potential, changed the easiest direction's value by 0.03 eV on average (2% of the mean value), and by over 0.1 eV in 4 of 32, and the other direction's by 0.02 eV on average (1% of the mean value), and by over 0.1 eV in 3 of 32. In tests, mostly of metals' grain boundaries, a new search in a cell of about twice the area changed the easiest direction's value by 0.15 eV on average (8% of the mean value), and by over 0.1 eV in 7 of 12, and the other direction's by 0.13 eV on average (6% of the mean value), and by over 0.1 eV in 3 of 11. One ordered boundary or interface at 0 K isn't a real one, which is more disordered and has many routes.", "lab_check": "This sort missed its lab check, of activation energies in metals. Differences between guests in one metal were off by 0.41 eV, or 148% of their measured size. Differences between metals' self-diffusion were off by 0.50 eV, or 54% of their measured size. Most guests' measurements are of the triple product, which includes segregation, and were compared with the route's top over the guest in the perfect crystal. The median of three of our higher-energy boundaries stood for a polycrystal. Each was taken in its easiest direction, though a real polycrystal needs the harder ones too.", "clean_boundary": {"method": "r²SCAN", "crystal": "fcc", "sigma": 9, "disorientation_deg": 38.94, "energy_J_m2": 1.179, "excess_volume_A": 0.27, "work_of_separation_J_m2": 3.84, "roomiest_hole_radius_A": 2.08, "roomiest_hole_radius_in_the_bulk_A": 1.9, "repeat_in_coincidence_cells": 1, "found_by": "A search of 1,850 trials on interatomic potentials, ranked by the learned PET-MAD, varied the grains' slide, the boundary's number of atoms and its repeat, at the crystal's composition. r²SCAN relaxed the lowest candidates, and this is the lowest of those that ended soundly, or the simplest that ties with it."}, "in_the_perfect_crystal": [{"defect": "Si on a site", "searched": {"PET-MAD": {"starts": 5, "forms": 1}, "r²SCAN": {"forms": 1}}, "forms": [{"form": "A", "Si": {"neighbours_A": {"Rh": [2.66, 2.66, 2.66, 2.66, 2.66, 2.66, 2.66, 2.66, 2.66, 2.66, 2.66, 2.66]}, "next_atom_beyond_those_A": 3.8, "Voronoi_volume_A3": 13.3, "from_the_nearest_Rh_site_A": 0.0, "Bader_charge_e": 0.66}, "over_the_lowest_form_eV": {"r²SCAN": 0.0}}], "lowest_form_over_the_lowest_state_of_Si_here_eV": {"r²SCAN": 0.0, "PBEsol": 0.0, "RPBE": 0.0}}, {"defect": "Si in place of Rh, with one Rh vacancy", "searched": {"PET-MAD": {"starts": 20, "forms": 5, "paths": 9}, "r²SCAN": {"forms": 1, "paths": 2}}, "forms": [{"form": "A", "Si": {"neighbours_A": {"Rh": [2.6, 2.6, 2.6, 2.6, 2.66, 2.66, 2.68, 2.68, 2.68, 2.68, 2.69]}, "next_atom_beyond_those_A": 3.75, "Voronoi_volume_A3": 14.1, "from_the_nearest_Rh_site_A": 0.04, "Bader_charge_e": 0.65}, "emptiest_Rh_site_before_it_was_emptied": {"neighbours_A": {"Rh": [2.69, 2.69, 2.69, 2.69, 2.69, 2.69, 2.69, 2.69, 2.69, 2.69, 2.69, 2.69]}, "next_atom_beyond_those_A": 3.8, "Voronoi_volume_A3": 13.7}, "nearest_atom_to_that_site_now_A": 2.61, "Si_to_that_A": 2.65, "over_the_lowest_form_eV": {"r²SCAN": 0.0}}], "lowest_form_over_the_lowest_state_of_Si_here_eV": {"r²SCAN": 1.71, "PBEsol": 1.93, "RPBE": 1.59}, "main_hops": [{"hop": 1, "between_forms": ["A", "A"], "atoms_that_move_A": [["Si", 2.61]], "Si_at_the_top": {"neighbours_A": {"Rh": [2.32, 2.32, 2.32, 2.32]}, "next_atom_beyond_those_A": 2.96, "Voronoi_volume_A3": 16.3, "Bader_charge_e": 1.23}, "top_over_its_two_ends_eV": {"r²SCAN": [0.42, 0.42]}, "top_over_the_lowest_form_eV": {"r²SCAN": 0.42}}, {"hop": 2, "between_forms": ["A", "A"], "atoms_that_move_A": [["Rh", 2.55]], "Rh_at_the_top": {"neighbours_A": {"Si": [2.28], "Rh": [2.44, 2.51, 2.71, 2.71, 2.72]}, "next_atom_beyond_those_A": 3.19, "Voronoi_volume_A3": 17.2, "Bader_charge_e": -0.29}, "top_over_its_two_ends_eV": {"r²SCAN": [1.15, 1.15]}, "top_over_the_lowest_form_eV": {"r²SCAN": 1.15}}], "lowest_route_in_any_direction": {"hops_in_a_repeat": 4, "repeat_A": 2.69, "highest_hop": 2, "migration_barrier_eV": {"r²SCAN": 1.15, "PBEsol": 1.31, "RPBE": 1.03}}}, {"defect": "Si as an interstitial, or on a site beside an interstitial Rh atom", "not_calculated": "The learned potential put this defect's forms, and any routes that it found, over 1 eV above another's."}], "at_the_boundary": [{"defect": "Si on a site", "searched": {"PET-MAD": {"starts": 23, "forms": 7}, "r²SCAN": {"forms": 1}}, "forms": [{"form": "A", "Si": {"height_A": 0.58, "neighbours_A": {"Rh": [2.36, 2.46, 2.46, 2.51, 2.56, 2.56, 2.6, 2.6, 2.74, 2.75]}, "next_atom_beyond_those_A": 3.7, "Voronoi_volume_A3": 12.7, "from_the_nearest_Rh_site_A": 0.09, "Bader_charge_e": 0.88}, "over_the_lowest_form_eV": {"r²SCAN": 0.0}}], "lowest_form_over_the_lowest_state_of_Si_here_eV": {"r²SCAN": 0.0, "PBEsol": 0.0, "RPBE": 0.0}}, {"defect": "Si in place of Rh, with one Rh vacancy", "searched": {"PET-MAD": {"starts": 176, "forms": 152, "paths": 246}, "r²SCAN": {"forms": 10, "paths": 8, "further_tops_looked_at": 3}}, "forms": [{"form": "A", "Si": {"height_A": 0.56, "neighbours_A": {"Rh": [2.35, 2.4, 2.46, 2.5, 2.5, 2.51, 2.53, 2.6, 2.7]}, "next_atom_beyond_those_A": 3.35, "Voronoi_volume_A3": 12.7, "from_the_nearest_Rh_site_A": 0.06, "Bader_charge_e": 0.96}, "emptiest_Rh_site_before_it_was_emptied": {"height_A": 0.55, "neighbours_A": {"Rh": [2.49, 2.6, 2.6, 2.62, 2.64, 2.64, 2.65, 2.65, 2.69, 2.69]}, "next_atom_beyond_those_A": 3.67, "Voronoi_volume_A3": 14.1}, "nearest_atom_to_that_site_now_A": 1.8, "Si_to_that_A": 2.72, "host_atoms_well_off_their_sites": 1, "over_the_lowest_form_eV": {"r²SCAN": 0.0}}, {"form": "B", "Si": {"height_A": 0.57, "neighbours_A": {"Rh": [2.39, 2.41, 2.48, 2.51, 2.57, 2.58, 2.6, 2.65, 2.84]}, "next_atom_beyond_those_A": 3.62, "Voronoi_volume_A3": 14.2, "from_the_nearest_Rh_site_A": 0.16, "Bader_charge_e": 0.86}, "emptiest_Rh_site_before_it_was_emptied": {"height_A": 1.1, "neighbours_A": {"Rh": [2.49, 2.6, 2.6, 2.67, 2.67, 2.69, 2.69, 2.69, 2.76, 2.76]}, "next_atom_beyond_those_A": 3.26, "Voronoi_volume_A3": 14.9}, "nearest_atom_to_that_site_now_A": 2.38, "Si_to_that_A": 2.44, "over_the_lowest_form_eV": {"r²SCAN": 0.2}}, {"form": "C", "Si": {"height_A": 1.24, "neighbours_A": {"Rh": [2.38, 2.46, 2.5, 2.51, 2.52, 2.54, 2.64, 2.8, 2.85]}, "next_atom_beyond_those_A": 3.45, "Voronoi_volume_A3": 14.6, "from_the_nearest_Rh_site_A": 0.15, "Bader_charge_e": 0.87}, "emptiest_Rh_site_before_it_was_emptied": {"height_A": 1.1, "neighbours_A": {"Rh": [2.49, 2.6, 2.6, 2.67, 2.67, 2.69, 2.69, 2.69, 2.76, 2.76]}, "next_atom_beyond_those_A": 3.26, "Voronoi_volume_A3": 14.9}, "nearest_atom_to_that_site_now_A": 2.31, "Si_to_that_A": 2.74, "over_the_lowest_form_eV": {"r²SCAN": 0.35}}, {"form": "D", "Si": {"height_A": 1.77, "neighbours_A": {"Rh": [2.52, 2.57, 2.58, 2.59, 2.59, 2.6, 2.68, 2.68, 2.7, 2.78]}, "next_atom_beyond_those_A": 3.35, "Voronoi_volume_A3": 14.4, "from_the_nearest_Rh_site_A": 0.09, "Bader_charge_e": 0.63}, "emptiest_Rh_site_before_it_was_emptied": {"height_A": 1.1, "neighbours_A": {"Rh": [2.49, 2.6, 2.6, 2.67, 2.67, 2.69, 2.69, 2.69, 2.76, 2.76]}, "next_atom_beyond_those_A": 3.26, "Voronoi_volume_A3": 14.9}, "nearest_atom_to_that_site_now_A": 2.33, "Si_to_that_A": 2.75, "over_the_lowest_form_eV": {"r²SCAN": 0.57}}, {"form": "E", "Si": {"height_A": 1.24, "neighbours_A": {"Rh": [2.38, 2.5, 2.52, 2.55, 2.55, 2.55, 2.65, 2.68, 2.78]}, "next_atom_beyond_those_A": 3.42, "Voronoi_volume_A3": 14.3, "from_the_nearest_Rh_site_A": 0.14, "Bader_charge_e": 0.81}, "emptiest_Rh_site_before_it_was_emptied": {"height_A": 1.68, "neighbours_A": {"Rh": [2.64, 2.64, 2.65, 2.65, 2.69, 2.69, 2.7, 2.72, 2.72, 2.76, 2.76]}, "next_atom_beyond_those_A": 3.26, "Voronoi_volume_A3": 14.6}, "nearest_atom_to_that_site_now_A": 2.53, "Si_to_that_A": 2.77, "over_the_lowest_form_eV": {"r²SCAN": 0.75}}], "lowest_form_over_the_lowest_state_of_Si_here_eV": {"r²SCAN": 1.21, "PBEsol": 1.3, "RPBE": 1.1}, "main_hops": [{"hop": 1, "between_forms": ["A", "A"], "atoms_that_move_A": [["Si", 2.75]], "Si_at_the_top": {"height_A": 0.56, "neighbours_A": {"Rh": [2.24, 2.3, 2.3, 2.44, 2.45, 2.84, 2.85]}, "next_atom_beyond_those_A": 3.42, "Voronoi_volume_A3": 14.6, "Bader_charge_e": 1.34}, "top_over_its_two_ends_eV": {"r²SCAN": [0.54, 0.54]}, "top_over_the_lowest_form_eV": {"r²SCAN": 0.54}}, {"hop": 2, "between_forms": ["B", "one that isn't listed"], "atoms_that_move_A": [["Rh", 1.42]], "Rh_at_the_top": {"height_A": 0.61, "neighbours_A": {"Si": [2.28], "Rh": [2.52, 2.62, 2.78, 2.8, 2.86, 2.87]}, "next_atom_beyond_those_A": 3.04, "Voronoi_volume_A3": 17.5, "Bader_charge_e": -0.31}, "top_over_the_lowest_form_eV": {"r²SCAN": 0.69}}, {"hop": 3, "between_forms": ["A", "B"], "atoms_that_move_A": [["Rh", 2.24], ["Rh", 0.83]], "Rh_at_the_top": {"height_A": 0.53, "neighbours_A": {"Si": [2.41], "Rh": [2.48, 2.51, 2.58, 2.65, 2.73, 2.82]}, "next_atom_beyond_those_A": 3.16, "Voronoi_volume_A3": 16.5, "Bader_charge_e": -0.16}, "top_over_its_two_ends_eV": {"r²SCAN": [0.72, 0.52]}, "top_over_the_lowest_form_eV": {"r²SCAN": 0.72}}, {"hop": 4, "between_forms": ["D", "E"], "atoms_that_move_A": [["Si", 2.76]], "Si_at_the_top": {"height_A": 1.48, "neighbours_A": {"Rh": [2.28, 2.29, 2.31]}, "next_atom_beyond_those_A": 2.58, "Voronoi_volume_A3": 16.5, "Bader_charge_e": 1.24}, "top_over_its_two_ends_eV": {"r²SCAN": [0.64, 0.46]}, "top_over_the_lowest_form_eV": {"r²SCAN": 1.21}}, {"hop": 5, "between_forms": ["C", "E"], "atoms_that_move_A": [["Rh", 2.72]], "Rh_at_the_top": {"height_A": 1.51, "neighbours_A": {"Si": [2.29], "Rh": [2.46, 2.5, 2.62, 2.64, 2.76, 2.83]}, "next_atom_beyond_those_A": 3.08, "Voronoi_volume_A3": 17.0, "Bader_charge_e": -0.28}, "top_over_its_two_ends_eV": {"r²SCAN": [1.07, 0.67]}, "top_over_the_lowest_form_eV": {"r²SCAN": 1.42}}], "lowest_route_along_[1-10]": {"hops_in_a_repeat": 5, "repeat_A": {"[1-10]": 2.69, "[11-4]": 0.0}, "highest_hop": 3, "migration_barrier_eV": {"r²SCAN": 0.72, "PBEsol": 0.8, "RPBE": 0.62}}, "lowest_route_along_[11-4]": {"hops_in_a_repeat": 20, "repeat_A": {"[1-10]": 2.69, "[11-4]": 8.06}, "highest_hop": 5, "migration_barrier_eV": {"r²SCAN": 1.42, "PBEsol": 1.62, "RPBE": 1.3}}}, {"defect": "Si as an interstitial, or on a site beside an interstitial Rh atom", "searched": {"PET-MAD": {"starts": 140, "forms": 24, "paths": 358}, "r²SCAN": {"forms": 4, "paths": 9, "further_tops_looked_at": 15}}, "forms": [{"form": "A", "Si": {"height_A": 0.47, "neighbours_A": {"Rh": [2.23, 2.28, 2.28, 2.35, 2.42, 2.42, 2.5, 2.51]}, "next_atom_beyond_those_A": 3.35, "Voronoi_volume_A3": 11.4, "from_the_nearest_Rh_site_A": 2.02, "Bader_charge_e": 1.49}, "over_the_lowest_form_eV": {"r²SCAN": 0.0}}, {"form": "B", "Si": {"height_A": 0.66, "neighbours_A": {"Rh": [2.3, 2.31, 2.37, 2.37]}, "next_atom_beyond_those_A": 2.68, "Voronoi_volume_A3": 13.5, "from_the_nearest_Rh_site_A": 0.45, "Bader_charge_e": 1.26}, "Rh_atom_farthest_off_a_site": {"height_A": 0.23, "neighbours_A": {"Si": [2.31], "Rh": [2.37, 2.37, 2.48, 2.52, 2.53, 2.68, 2.68]}, "next_atom_beyond_those_A": 3.18, "Voronoi_volume_A3": 13.1, "from_the_nearest_Rh_site_A": 1.87}, "Si_to_that_A": 2.31, "host_atoms_well_off_their_sites": 1, "over_the_lowest_form_eV": {"r²SCAN": 1.9}}, {"form": "C", "Si": {"height_A": 0.45, "neighbours_A": {"Rh": [2.35, 2.35, 2.42, 2.47, 2.51, 2.53, 2.63, 2.7, 2.82]}, "next_atom_beyond_those_A": 3.0, "Voronoi_volume_A3": 12.9, "from_the_nearest_Rh_site_A": 0.36, "Bader_charge_e": 1.04}, "Rh_atom_farthest_off_a_site": {"height_A": 0.49, "neighbours_A": {"Rh": [2.3, 2.35, 2.5, 2.5, 2.56, 2.6, 2.77, 2.85], "Si": [2.35]}, "next_atom_beyond_those_A": 3.09, "Voronoi_volume_A3": 12.7, "from_the_nearest_Rh_site_A": 1.83}, "Si_to_that_A": 2.35, "host_atoms_well_off_their_sites": 1, "over_the_lowest_form_eV": {"r²SCAN": 1.95}}], "lowest_form_over_the_lowest_state_of_Si_here_eV": {"r²SCAN": 0.03, "PBEsol": 0.16, "RPBE": 0.01}, "main_hops": [{"hop": 1, "between_forms": ["A", "A"], "atoms_that_move_A": [["Si", 2.7]], "Si_at_the_top": {"height_A": 0.75, "neighbours_A": {"Rh": [2.16, 2.18, 2.28, 2.32, 2.33, 2.66, 2.67]}, "next_atom_beyond_those_A": 3.22, "Voronoi_volume_A3": 12.3, "Bader_charge_e": 1.74}, "top_over_its_two_ends_eV": {"r²SCAN": [0.84, 0.84]}, "top_over_the_lowest_form_eV": {"r²SCAN": 0.84}}, {"hop": 2, "between_forms": ["A", "C"], "atoms_that_move_A": [["Si", 1.9], ["Rh", 1.89]], "Si_at_the_top": {"height_A": 0.13, "neighbours_A": {"Rh": [2.26, 2.27, 2.34, 2.36, 2.37, 2.58]}, "next_atom_beyond_those_A": 2.92, "Voronoi_volume_A3": 13.0, "Bader_charge_e": 1.45}, "top_over_its_two_ends_eV": {"r²SCAN": [2.12, 0.17]}, "top_over_the_lowest_form_eV": {"r²SCAN": 2.12}}, {"hop": 3, "between_forms": ["C", "B"], "atoms_that_move_A": [["Rh", 2.35], ["Rh", 2.33], ["Rh", 1.82]], "Rh_at_the_top": {"height_A": 1.62, "neighbours_A": {"Rh": [2.44, 2.45, 2.49, 2.49, 2.56, 2.66, 2.77, 2.79, 2.97], "Si": [2.96]}, "next_atom_beyond_those_A": 3.36, "Voronoi_volume_A3": 14.1, "Bader_charge_e": 0.01}, "top_over_its_two_ends_eV": {"r²SCAN": [0.84, 0.89]}, "top_over_the_lowest_form_eV": {"r²SCAN": 2.78}}], "lowest_route_along_[1-10]": {"hops_in_a_repeat": 1, "repeat_A": {"[1-10]": 2.69, "[11-4]": 0.0}, "highest_hop": 1, "migration_barrier_eV": {"r²SCAN": 0.84, "PBEsol": 0.86, "RPBE": 0.75}}, "lowest_route_along_[11-4]": {"hops_in_a_repeat": 6, "repeat_A": {"[1-10]": 2.69, "[11-4]": 8.06}, "highest_hop": 3, "migration_barrier_eV": {"r²SCAN": 2.78, "PBEsol": 2.88, "RPBE": 2.53}}}], "result": {"in the perfect crystal": {"carried_in_r²SCAN_by": "Si in place of Rh, with one Rh vacancy", "activation_energy_eV": {"r²SCAN": 2.86, "PBEsol": 3.24, "RPBE": 2.62}}, "along [1-10]": {"carried_in_r²SCAN_by": "Si as an interstitial, or on a site beside an interstitial Rh atom", "activation_energy_eV": {"r²SCAN": 0.87, "PBEsol": 1.02, "RPBE": 0.76}}, "along [11-4]": {"carried_in_r²SCAN_by": "Si in place of Rh, with one Rh vacancy", "activation_energy_eV": {"r²SCAN": 2.63, "PBEsol": 2.92, "RPBE": 2.4}}, "segregation_energy_eV_negative_if_bound": {"r²SCAN": -0.55, "PBEsol": -0.56, "RPBE": -0.54}, "easiest_top_over_the_lowest_state_in_the_perfect_crystal_eV": {"r²SCAN": 0.32, "PBEsol": 0.46, "RPBE": 0.22}, "easiest_direction_less_the_perfect_crystal_eV": {"r²SCAN": -1.99, "PBEsol": -2.22, "RPBE": -1.85}, "agreement": "The methods agree on the sign. In r²SCAN, PBEsol and RPBE the activation energy is lower along the boundary. They span 0.37 eV, or 17% of the largest.", "with_the_segregation_energy_counted": {"about": "That difference plus the segregation energy is the change in the activation energy of the flux of Si, while it's dilute and in equilibrium with the perfect crystal. A strongly bound one soon fills its sites, and then gains less.", "easiest_direction_less_the_perfect_crystal_eV": {"r²SCAN": -2.54, "PBEsol": -2.78, "RPBE": -2.4}, "agreement": "The methods agree on the sign. In r²SCAN, PBEsol and RPBE that flux has a lower activation energy along the boundary. They span 0.38 eV, or 14% of the largest."}, "log10_rates": {"about": "The common logarithm of (kT/h) exp(−E/kT), per second, with that activation energy as E. The prefactor is assumed, and entropies and correlation are left out, so it may be off by a few powers of ten.", "at_100_C": {"easiest direction": {"r²SCAN": 1.1, "PBEsol": -0.9, "RPBE": 2.6, "spread": 3.5}, "perfect crystal": {"r²SCAN": -25.7, "PBEsol": -30.9, "RPBE": -22.5, "spread": 8.4}}, "at_400_C": {"easiest direction": {"r²SCAN": 6.6, "PBEsol": 5.5, "RPBE": 7.5, "spread": 2.0}, "perfect crystal": {"r²SCAN": -8.3, "PBEsol": -11.1, "RPBE": -6.5, "spread": 4.6}}}}, "structures": {"of": "Si as an interstitial, or on a site beside an interstitial Rh atom, at the boundary, relaxed in r²SCAN", "cell_A": [[5.3749, 8.0623, 0.0], [-5.3749, 8.0623, 0.0], [0.0, 0.0, 24.6096]], "boundary_at_z_A": 12.3, "symbols": "Rh Rh Rh Rh Rh Rh Rh Rh Rh Rh Rh Rh Rh Rh Rh Rh Rh Rh Rh Rh Rh Rh Rh Rh Rh Rh Rh Rh Rh Rh Rh Rh Rh Rh Rh Rh Rh Rh Rh Rh Rh Rh Rh Rh Rh Rh Rh Rh Rh Rh Rh Rh Rh Rh Rh Rh Rh Rh Rh Rh Rh Rh Rh Rh Rh Rh Rh Rh Rh Rh Rh Rh Rh Rh Rh Rh Rh Rh Rh Rh Rh Rh Rh Rh Rh Rh Rh Rh Rh Rh Rh Rh Rh Rh Rh Rh Rh Rh Rh Rh Rh Rh Rh Rh Rh Rh Rh Rh Rh Rh Rh Rh Rh Rh Rh Rh Rh Rh Rh Rh Rh Rh Rh Rh Rh Rh Rh Rh Rh Rh Rh Rh Rh Rh Rh Rh Rh Rh Rh Rh Rh Rh Rh Rh Rh Rh Rh Rh Rh Rh Rh Rh Si", "lowest_form_A": [[-2.02, 10.11, 0.55], [-0.67, 12.27, 1.1], [-2.02, 14.61, 1.68], [-0.67, 10.58, 22.92], [-2.02, 8.24, 23.51], [-0.67, 14.14, 24.06], [0.67, 2.05, 0.55], [2.02, 4.21, 1.1], [0.67, 6.54, 1.68], [2.02, 2.51, 22.92], [0.67, 0.18, 23.51], [2.02, 6.08, 24.06], [0.67, 10.11, 0.55], [2.02, 12.27, 1.1], [0.67, 14.61, 1.68], [2.02, 10.58, 22.92], [0.67, 8.24, 23.51], [2.02, 14.14, 24.06], [3.36, 10.11, 0.55], [4.7, 12.27, 1.1], [3.36, 14.61, 1.68], [4.7, 10.58, 22.92], [3.36, 8.24, 23.51], [4.7, 14.14, 24.06], [-0.68, 8.73, 2.35], [-2.02, 10.98, 3.0], [-0.67, 13.22, 3.6], [-2.02, 15.44, 4.22], [-0.67, 9.63, 4.88], [-2.02, 11.88, 5.5], [-0.68, 14.1, 6.13], [-2.02, 8.27, 6.76], [-0.67, 10.52, 7.38], [-2.02, 12.76, 8.04], [-0.69, 14.99, 8.64], [-2.01, 9.17, 9.27], [-2.01, 13.6, 10.62], [-0.66, 15.92, 11.16], [-2.01, 10.05, 11.76], [-0.68, 14.09, 12.88], [-2.03, 11.93, 13.41], [-0.68, 9.57, 14.0], [-2.02, 15.46, 14.69], [-0.69, 13.24, 15.37], [-2.02, 10.96, 15.93], [-0.67, 8.74, 16.58], [-2.02, 14.57, 17.25], [-0.68, 12.3, 17.86], [-2.02, 10.08, 18.47], [-0.67, 15.93, 19.11], [-2.02, 13.66, 19.73], [-0.68, 11.42, 20.38], [-2.02, 9.2, 21.01], [-0.67, 15.01, 21.61], [-2.02, 12.76, 22.26], [2.02, 0.67, 2.36], [0.67, 2.92, 3.0], [2.02, 5.16, 3.6], [0.67, 7.38, 4.22], [2.02, 1.56, 4.89], [0.67, 3.82, 5.5], [2.02, 6.04, 6.13], [0.67, 0.2, 6.76], [2.02, 2.46, 7.39], [0.67, 4.7, 8.04], [2.02, 6.91, 8.67], [0.67, 1.11, 9.27], [2.02, 3.36, 9.93], [0.67, 5.54, 10.62], [2.02, 7.86, 11.17], [0.66, 1.98, 11.76], [2.01, 6.03, 12.86], [0.68, 3.87, 13.41], [2.01, 1.52, 14.0], [0.67, 7.4, 14.7], [2.02, 5.16, 15.34], [0.67, 2.9, 15.93], [2.01, 0.68, 16.57], [0.68, 6.5, 17.24], [2.01, 4.24, 17.84], [0.67, 2.02, 18.47], [2.02, 7.86, 19.12], [0.67, 5.6, 19.73], [2.01, 3.36, 20.38], [0.67, 1.14, 21.01], [2.01, 6.95, 21.61], [0.67, 4.7, 22.26], [2.02, 8.73, 2.34], [0.67, 10.98, 3.0], [2.02, 13.23, 3.59], [0.67, 15.45, 4.23], [2.02, 9.61, 4.85], [0.67, 11.88, 5.49], [2.02, 14.11, 6.12], [0.67, 8.26, 6.74], [2.02, 10.49, 7.29], [0.66, 12.76, 8.0], [2.02, 14.99, 8.65], [0.67, 9.15, 9.25], [2.02, 11.36, 9.75], [0.65, 13.66, 10.56], [2.02, 15.98, 11.16], [0.66, 10.02, 11.76], [2.01, 14.22, 12.89], [0.57, 11.87, 13.58], [2.01, 9.58, 14.02], [0.66, 15.46, 14.72], [2.01, 13.22, 15.39], [0.68, 10.95, 16.0], [2.02, 8.73, 16.58], [0.67, 14.56, 17.24], [2.01, 12.3, 17.87], [0.67, 10.08, 18.5], [2.02, 15.92, 19.11], [0.67, 13.66, 19.73], [2.01, 11.42, 20.39], [0.67, 9.2, 21.02], [2.01, 15.01, 21.6], [0.67, 12.76, 22.26], [4.7, 8.73, 2.35], [3.36, 10.98, 3.0], [4.7, 13.22, 3.6], [3.36, 15.45, 4.23], [4.7, 9.63, 4.88], [3.36, 11.88, 5.49], [4.7, 14.1, 6.13], [3.36, 8.26, 6.74], [4.7, 10.52, 7.38], [3.37, 12.76, 8.0], [4.72, 14.99, 8.64], [3.36, 9.15, 9.25], [4.72, 11.42, 9.91], [3.38, 13.66, 10.56], [4.7, 15.92, 11.16], [3.37, 10.02, 11.76], [4.71, 14.09, 12.88], [3.46, 11.87, 13.58], [4.7, 9.57, 14.0], [3.37, 15.46, 14.72], [4.72, 13.23, 15.37], [3.35, 10.95, 16.0], [4.7, 8.74, 16.58], [3.36, 14.56, 17.24], [4.71, 12.3, 17.86], [3.36, 10.08, 18.5], [4.7, 15.92, 19.12], [3.36, 13.66, 19.73], [4.7, 11.42, 20.38], [3.36, 9.2, 21.02], [4.7, 15.01, 21.61], [3.36, 12.76, 22.26], [-0.69, 11.42, 9.91], [2.01, 12.12, 11.84]], "top_of_the_easiest_route_A": [[-2.02, 10.11, 0.55], [-0.67, 12.27, 1.1], [-2.02, 14.61, 1.68], [-0.67, 10.58, 22.92], [-2.02, 8.24, 23.51], [-0.67, 14.14, 24.06], [0.67, 2.05, 0.55], [2.02, 4.21, 1.1], [0.67, 6.54, 1.68], [2.02, 2.51, 22.92], [0.67, 0.18, 23.51], [2.02, 6.08, 24.06], [0.67, 10.11, 0.55], [2.02, 12.27, 1.1], [0.67, 14.61, 1.68], [2.02, 10.58, 22.92], [0.67, 8.24, 23.51], [2.02, 14.14, 24.06], [3.36, 10.11, 0.55], [4.7, 12.27, 1.1], [3.36, 14.61, 1.68], [4.7, 10.58, 22.92], [3.36, 8.24, 23.51], [4.7, 14.14, 24.06], [-0.67, 8.74, 2.35], [-2.02, 10.99, 3.0], [-0.68, 13.23, 3.6], [-2.02, 15.46, 4.22], [-0.67, 9.64, 4.88], [-2.02, 11.9, 5.51], [-0.68, 14.12, 6.13], [-2.02, 8.3, 6.75], [-0.67, 10.54, 7.39], [-2.02, 12.78, 8.04], [-0.68, 15.0, 8.66], [-2.02, 9.19, 9.29], [-2.02, 13.62, 10.61], [-0.65, 15.91, 11.16], [-2.02, 10.1, 11.75], [-0.66, 14.05, 12.85], [-2.02, 11.91, 13.44], [-0.68, 9.54, 13.98], [-2.02, 15.42, 14.69], [-0.68, 13.19, 15.35], [-2.02, 10.93, 15.93], [-0.68, 8.71, 16.57], [-2.02, 14.53, 17.24], [-0.68, 12.28, 17.84], [-2.02, 10.06, 18.47], [-0.67, 15.9, 19.12], [-2.02, 13.64, 19.73], [-0.68, 11.41, 20.38], [-2.02, 9.19, 21.01], [-0.67, 15.0, 21.61], [-2.02, 12.76, 22.26], [2.02, 0.67, 2.35], [0.67, 2.93, 3.0], [2.02, 5.17, 3.6], [0.67, 7.4, 4.22], [2.01, 1.58, 4.88], [0.67, 3.84, 5.5], [2.02, 6.06, 6.13], [0.65, 0.24, 6.74], [2.02, 2.47, 7.39], [0.67, 4.72, 8.03], [2.02, 6.94, 8.66], [0.66, 1.13, 9.28], [2.02, 3.38, 9.93], [0.67, 5.58, 10.58], [2.0, 7.85, 11.16], [0.64, 2.01, 11.77], [2.0, 5.99, 12.85], [0.68, 3.82, 13.47], [2.02, 1.48, 13.98], [0.66, 7.35, 14.69], [2.02, 5.13, 15.35], [0.67, 2.87, 15.95], [2.02, 0.65, 16.56], [0.67, 6.48, 17.24], [2.02, 4.21, 17.85], [0.67, 1.99, 18.48], [2.02, 7.84, 19.12], [0.67, 5.58, 19.73], [2.02, 3.35, 20.38], [0.67, 1.12, 21.01], [2.01, 6.94, 21.61], [0.67, 4.69, 22.26], [2.02, 8.73, 2.35], [0.67, 10.99, 3.0], [2.01, 13.24, 3.6], [0.67, 15.46, 4.22], [2.02, 9.64, 4.86], [0.67, 11.9, 5.5], [2.01, 14.13, 6.12], [0.69, 8.3, 6.74], [2.03, 10.53, 7.35], [0.67, 12.78, 8.03], [1.97, 15.05, 8.6], [0.68, 9.19, 9.27], [1.95, 11.42, 9.85], [0.67, 13.65, 10.58], [1.99, 16.02, 11.25], [0.7, 10.07, 11.77], [2.02, 14.04, 12.85], [0.66, 11.89, 13.47], [1.99, 9.54, 14.06], [0.68, 15.42, 14.69], [2.0, 13.2, 15.39], [0.67, 10.93, 15.95], [2.01, 8.69, 16.59], [0.67, 14.54, 17.24], [2.01, 12.28, 17.87], [0.67, 10.06, 18.48], [2.02, 15.91, 19.11], [0.67, 13.65, 19.73], [2.01, 11.41, 20.39], [0.67, 9.19, 21.01], [2.02, 15.0, 21.6], [0.67, 12.76, 22.26], [4.7, 8.73, 2.35], [3.36, 11.0, 3.0], [4.7, 13.24, 3.6], [3.36, 15.46, 4.23], [4.7, 9.64, 4.86], [3.36, 11.9, 5.49], [4.71, 14.13, 6.12], [3.36, 8.28, 6.75], [4.69, 10.53, 7.35], [3.36, 12.8, 8.0], [4.75, 15.05, 8.6], [3.36, 9.17, 9.27], [4.76, 11.42, 9.85], [3.36, 13.99, 10.44], [4.73, 16.02, 11.25], [3.36, 9.88, 11.88], [4.69, 14.04, 12.85], [3.36, 11.82, 13.71], [4.72, 9.54, 14.06], [3.36, 15.42, 14.68], [4.72, 13.2, 15.39], [3.36, 10.88, 16.07], [4.71, 8.69, 16.59], [3.36, 14.54, 17.24], [4.7, 12.27, 17.87], [3.36, 10.04, 18.53], [4.7, 15.91, 19.11], [3.36, 13.65, 19.73], [4.7, 11.41, 20.39], [3.36, 9.18, 21.02], [4.7, 15.0, 21.6], [3.36, 12.76, 22.26], [-0.68, 11.45, 9.93], [3.35, 12.14, 11.56]]}, "run_times": ["search for forms and paths on the learned potential PET-MAD, 20 runs (107 to 153 atoms): 2 to 1,851 s each on 8 vCPUs (AMD EPYC, Intel Xeon).", "search for forms and paths on the learned potential PET-MAD, 2 runs (151 to 153 atoms): 1,395 to 2,663 s each on 16 vCPUs (AMD EPYC).", "force constants on the learned potential PET-MAD, from which DFT's optimiser starts, 15 runs (151 to 153 atoms): 51 to 180 s each on 8 vCPUs (AMD EPYC, Intel Xeon).", "r²SCAN relaxations of forms, paths and saddles in the DFT code, 18 runs (151 to 153 atoms): 16 to 145 s each on one H100.", "r²SCAN single point, with a search for lower electronic states, in the DFT code, 21 runs (107 to 153 atoms): 34 to 67 s each on one H100.", "PBEsol stresses of the perfect crystal, for its lattice, in the DFT code (1 atoms): 6 s on 16 vCPUs (AMD EPYC).", "PBEsol single point, with a search for lower electronic states, in the DFT code, 8 runs (151 to 153 atoms): 24 to 28 s each on one H100.", "RPBE stresses of the perfect crystal, for its lattice, in the DFT code (1 atoms): 5 s on 16 vCPUs (AMD EPYC).", "RPBE single point, with a search for lower electronic states, in the DFT code, 8 runs (151 to 153 atoms): 26 to 35 s each on one H100.", "r²SCAN single point, with a search for lower electronic states, in the DFT code, 2 runs (108 to 152 atoms): 39 to 58 s each on one H200.", "PBEsol single point, with a search for lower electronic states, in the DFT code (152 atoms): 22 s on one H200.", "RPBE single point, with a search for lower electronic states, in the DFT code (152 atoms): 24 s on one H200.", "r²SCAN relaxations of forms, paths and saddles in the DFT code, 4 runs (107 to 108 atoms): 261 to 552 s each on 8 vCPUs (AMD EPYC, Intel Xeon).", "PBEsol single point, with a search for lower electronic states, in the DFT code, 4 runs (107 to 108 atoms): 139 to 1,572 s each on 8 vCPUs (AMD EPYC, AMD EPYC 9755, Intel Xeon).", "RPBE single point, with a search for lower electronic states, in the DFT code, 4 runs (107 to 108 atoms): 259 to 553 s each on 8 vCPUs (AMD EPYC, Intel Xeon)."]}